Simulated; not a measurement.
{"formula": "AlB12C2", "space_group": "Cm", "property": "phonon spectrum", "method": {"name": "harmonic phonons by finite displacements in r²SCAN", "program": "The DFT code for the forces and phonopy 4.13 for the interpolation, with our own scripts for the force constants and sums", "known_error": "In our tests of r²SCAN on magnetic insulators, mostly with a U, the highest optical frequency at Γ, without any longitudinal shift, was typically 1% from the measured one and at worst 35% (17 crystals), and the entropy, which lacks the spins' part, up to 22% too low (4)."}, "notes": ["The force constants are from frozen waves at 6 distinct wavevectors, on a superlattice that is at least 10 Å across.", "The sums over the modes are given whether or not the crystal survives to each temperature, and leave out anharmonicity, thermal expansion and the spins' part.", "An instability between the calculated wavevectors could be missed, as could a weak one to a uniform strain.", "The Debye temperature is that of a Debye spectrum with the same mean frequency, and can lie far from the usual one, which rests on the sound waves.", "The dispersion's lines are in the reciprocal axes of the conventional cell, and run from Γ up to the wave that doubles the primitive cell. A point with * is interpolated, which is least sure for the lowest branches, and can make a real mode imaginary. Without the LO–TO splitting, its longitudinal modes may be too low at ζ = 0, and any interpolated point is less sure.", "Wavevectors q are in the reciprocal axes of the conventional cell.", "The remaining notes are on the crystal's structure and ground state.", "r²SCAN can choose the wrong magnetic order, or give one to a crystal that really has none."], "caution": "Some of these results are doubtful; see the notes after them.", "structure": {"cell": {"a": 9.069, "b": 5.619, "c": 5.238, "beta": 120.59}, "sites": [["Al", "2a", 0, 0, 0], ["B", "2a", 0.2217, 0, 0.9607], ["B", "2a", 0.4064, 0, 0.6266], ["B", "2a", 0.4152, 0, 0.9626], ["B", "2a", 0.6026, 0, 0.6141], ["B", "4b", 0.0729, 0.3374, 0.2889], ["B", "4b", 0.2487, 0.1628, 0.3082], ["B", "4b", 0.3444, 0.2561, 0.0981], ["B", "4b", 0.47, 0.2593, 0.4977], ["C", "2a", 0.0351, 0, 0.6713], ["C", "2a", 0.7712, 0, 0.9207]], "relaxed_in": "r²SCAN", "starting_structure": "a guess, made by putting other elements into another crystal's structure, and relaxing or resizing it with learned potentials"}, "values": {"has_imaginary_modes": false, "highest_frequency_cm-1": 1194, "optical_frequencies_at_gamma_cm-1": [209, 273, 413, 468, 478, 488, 498, 509, 525, 556, 558, 580, 606, 609, 650, 669, 678, 692, 701, 709, 711, 727, 734, 755, 762, 780, 784, 790, 812, 839, 849, 865, 890, 913, 934, 965, 1039, 1052, 1067, 1111, 1138, 1184], "frequencies_at_zone_boundary_cm-1": {"q = (0, 0, 1/2)": [180, 239, 256, 303, 339, 379, 453, 487, 494, 513, 524, 526, 550, 570, 578, 586, 595, 645, 655, 678, 689, 690, 696, 710, 719, 739, 749, 751, 755, 782, 790, 800, 830, 830, 870, 872, 912, 922, 973, 1043, 1053, 1060, 1131, 1136, 1194], "q = (1, 0, 1/2)": [187, 223, 272, 291, 313, 332, 352, 396, 442, 512, 516, 552, 555, 583, 597, 601, 627, 646, 663, 673, 674, 689, 702, 708, 732, 749, 757, 763, 769, 786, 810, 812, 816, 828, 865, 887, 930, 947, 969, 1034, 1065, 1070, 1118, 1137, 1180], "q = (1, 0, 0)": [195, 217, 322, 341, 378, 379, 399, 424, 491, 501, 540, 556, 563, 574, 586, 595, 608, 630, 651, 657, 676, 692, 700, 712, 718, 720, 742, 755, 768, 792, 793, 812, 832, 849, 851, 876, 901, 927, 971, 1043, 1056, 1068, 1131, 1145, 1192], "q = (1/2, 1/2, 1/2)": [201, 215, 300, 346, 356, 397, 416, 432, 476, 528, 541, 554, 569, 572, 596, 603, 610, 632, 641, 662, 672, 682, 692, 702, 714, 721, 735, 758, 763, 782, 785, 823, 830, 859, 865, 873, 897, 928, 1000, 1013, 1054, 1079, 1122, 1153, 1188], "q = (1/2, 1/2, 0)": [209, 226, 275, 303, 324, 404, 442, 472, 497, 514, 530, 535, 550, 561, 574, 595, 605, 641, 658, 676, 678, 683, 703, 708, 721, 726, 738, 744, 760, 779, 789, 809, 820, 850, 866, 878, 902, 924, 1007, 1016, 1046, 1073, 1118, 1153, 1183]}, "dispersion_cm-1": {"(ζ, 0, 0)": {"ζ = 0": [0, 0, 0, 209, 273, 413, 468, 478, 488, 498, 509, 525, 556, 558, 580, 606, 609, 650, 669, 678, 692, 701, 709, 711, 727, 734, 755, 762, 780, 784, 790, 812, 839, 849, 865, 890, 913, 934, 965, 1039, 1052, 1067, 1111, 1138, 1184], "ζ = 1/2*": [162, 173, 241, 273, 315, 377, 425, 455, 477, 506, 516, 530, 560, 574, 591, 601, 625, 642, 656, 673, 679, 688, 707, 722, 732, 740, 751, 763, 771, 782, 784, 797, 834, 848, 866, 875, 913, 931, 972, 1043, 1050, 1068, 1120, 1140, 1187], "ζ = 1": [195, 217, 322, 341, 378, 379, 399, 424, 491, 501, 540, 556, 563, 574, 586, 595, 608, 630, 651, 657, 676, 692, 700, 712, 718, 720, 742, 755, 768, 792, 793, 812, 832, 849, 851, 876, 901, 927, 971, 1043, 1056, 1068, 1131, 1145, 1192]}, "(0, ζ, 0)": {"ζ = 0": [0, 0, 0, 209, 273, 413, 468, 478, 488, 498, 509, 525, 556, 558, 580, 606, 609, 650, 669, 678, 692, 701, 709, 711, 727, 734, 755, 762, 780, 784, 790, 812, 839, 849, 865, 890, 913, 934, 965, 1039, 1052, 1067, 1111, 1138, 1184], "ζ = 1/2*": [212, 222, 234, 303, 375, 389, 443, 465, 473, 510, 518, 540, 555, 578, 594, 607, 622, 633, 640, 654, 666, 682, 706, 718, 720, 728, 744, 752, 771, 775, 781, 801, 824, 849, 867, 883, 895, 924, 1002, 1015, 1046, 1080, 1119, 1152, 1183], "ζ = 1": [195, 217, 322, 341, 378, 379, 399, 424, 491, 501, 540, 556, 563, 574, 586, 595, 608, 630, 651, 657, 676, 692, 700, 712, 718, 720, 742, 755, 768, 792, 793, 812, 832, 849, 851, 876, 901, 927, 971, 1043, 1056, 1068, 1131, 1145, 1192]}, "(0, 0, ζ)": {"ζ = 0": [0, 0, 0, 209, 273, 413, 468, 478, 488, 498, 509, 525, 556, 558, 580, 606, 609, 650, 669, 678, 692, 701, 709, 711, 727, 734, 755, 762, 780, 784, 790, 812, 839, 849, 865, 890, 913, 934, 965, 1039, 1052, 1067, 1111, 1138, 1184], "ζ = 1/4*": [147, 150, 224, 236, 300, 382, 443, 476, 498, 507, 519, 531, 556, 558, 590, 606, 613, 646, 650, 669, 684, 693, 712, 721, 728, 737, 741, 764, 769, 779, 793, 803, 829, 845, 862, 881, 914, 930, 969, 1040, 1052, 1063, 1122, 1137, 1189], "ζ = 1/2": [180, 239, 256, 303, 339, 379, 453, 487, 494, 513, 524, 526, 550, 570, 578, 586, 595, 645, 655, 678, 689, 690, 696, 710, 719, 739, 749, 751, 755, 782, 790, 800, 830, 830, 870, 872, 912, 922, 973, 1043, 1053, 1060, 1131, 1136, 1194]}}, "density_of_states": {"bin_width_cm-1": 100, "percent_of_modes": [0, 2, 5, 6, 7, 14, 16, 19, 12, 6, 7, 7]}, "mean_frequency_cm-1": 694, "mean_frequency_by_element_cm-1": {"Al": 357, "B": 710, "C": 763}, "debye_temperature_of_the_mean_frequency_K": 1331, "widest_gap_cm-1": 29, "branch_groups": [{"branches": 38, "range_cm-1": [0, 947], "kinetic_energy_percent": {"B": 81, "C": 11}}, {"branches": 4, "range_cm-1": [965, 1082], "kinetic_energy_percent": {"B": 89, "C": 11}}, {"branches": 2, "range_cm-1": [1111, 1153], "kinetic_energy_percent": {"B": 57, "C": 43}}, {"branches": 1, "range_cm-1": [1180, 1194], "kinetic_energy_percent": {"C": 53, "B": 46}}], "zero_point_energy_meV_per_atom": 129.0, "vibrational_free_energy_meV_per_atom": {"50 K": 129, "100 K": 129, "200 K": 127, "298 K": 123, "600 K": 86, "1000 K": -9}, "vibrational_entropy_J_per_K_mol_atoms": {"50 K": 0.0, "100 K": 0.5, "200 K": 2.7, "298 K": 6.1, "600 K": 17.2, "1000 K": 28.1}, "isochoric_heat_capacity_J_per_K_mol_atoms": {"50 K": 0.2, "100 K": 1.3, "200 K": 6.1, "298 K": 11.2, "600 K": 19.6, "1000 K": 22.8}, "isochoric_specific_heat_at_298_K_J_per_g_K": 0.933, "mean_on_site_force_constant_N_per_m": {"Al": 275, "B": 352, "C": 472}, "rms_displacement_along_one_axis_at_298_K_Å": {"Al": 0.068, "B": 0.057, "C": 0.056}, "rms_displacement_along_one_axis_at_0_K_Å": {"Al": 0.048, "B": 0.05, "C": 0.048}, "rms_displacement_by_axis_at_298_K_Å": {"Al": {"a": 0.048, "b": 0.083, "c": 0.064}, "B": {"a": 0.058, "b": 0.056, "c": 0.058}, "C": {"a": 0.061, "b": 0.051, "c": 0.061}}}, "ground_state": {"method": "r²SCAN", "program": "dft", "energy_above_hull_meV_per_atom": 0, "magnetic_order": "antiferromagnetic"}, "notes_on_the_results": {"notes": ["No Born charges could be had, so the LO–TO splitting is left out near Γ, and the top of each band of modes may be too low. So may the highest frequency, and any gap between the bands may be too wide or not be real.", "The zone's boundary is listed only where a wave doubles the cell. The softest mode there has 89% of its kinetic energy on Al and 11% on B, and moves the atoms mostly along b. Al moves furthest.", "The forces are those of its calculated antiferromagnetic order at 0 K.", "The remaining notes are on the crystal's structure and ground state.", "In r²SCAN, a gap as narrow as this crystal's is often half the real one, or less."]}, "run_times": {"this_property": ["r²SCAN single point, 225 runs (spin-polarised): from 16 s (30 atoms, 240 k-points) to 54 s (60 atoms, 120 k-points) on 16 vCPUs (AMD EPYC), summing to 2.3 h.", "PBEsol single point (30 atoms, 48 k-points, spin-polarised): 16 s on 4 vCPUs (AMD EPYC).", "PBEsol single point (30 atoms, 405 k-points, spin-polarised): 40 s on 16 vCPUs (AMD EPYC).", "PBEsol relaxation (30 atoms, 192 k-points, spin-polarised, 6 steps): 25 s on 16 vCPUs (AMD EPYC).", "PBEsol single point with band energies (30 atoms, 405 k-points, bands at 287 k-points, spin-polarised): 44 s on 16 vCPUs (AMD EPYC).", "phonopy, phonon spectrum and thermal properties from given force constants (15 atoms): 3 s on 4 vCPUs (AMD EPYC).", "phonopy, phonon density of states from given force constants (15 atoms): 2 s on 4 vCPUs (AMD EPYC).", "phonopy, phonon dispersion from given force constants (15 atoms): 2 s on 4 vCPUs (AMD EPYC).", "Together these used 37 vCPU-hours."]}}